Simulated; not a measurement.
{"material": "amorphous Ge₃₁As₉Se₆₀", "family": "chalcogenide glasses", "design": {"Ge": 31, "As": 9, "Sb": 0, "Si": 0, "Ga": 0, "chalcogens": {"Se": 100}}, "nominal_atomic_percent": {"Ge": 31, "As": 9, "Se": 60.0}, "method": "One small cell of this glass, which a learned potential quenched from the melt. r²SCAN-D3 in the DFT code relaxed the atoms without spin, in a cell whose volume the potential had set, and HSE06 was run on the result. A gap lies between a cell's highest filled and lowest empty levels at Γ. The gap without tail states leaves about four orbitals per hundred atoms out of each band. The formation energy is from the elements' crystals, with no correction. The quench is many orders of magnitude faster than any real melt's, and the glass has no hydrogen or pores, so a deposited film may be denser or lighter. This composition may crystallise or unmix when it is really melted. In tests r²SCAN-D3 lowered the potential's resting cells by 20 to 75 meV/atom, so the potential's structures are approximate.", "check_against_measurements": "None of these values has been checked against measurements.", "atoms_in_the_cell": {"As": 6, "Ge": 25, "Se": 48}, "shows_crystalline_order": false, "formation_energy_ev_per_atom": -0.154, "r2scan_gap_ev": 0.929, "r2scan_gap_without_tail_states_ev": 1.702, "hse06_gap_ev": 1.291, "hse06_gap_without_tail_states_ev": 2.205, "relaxation": {"converged": true, "steps": 36, "energy_change_ev": -3.356, "largest_force_left_ev_per_angstrom": 0.035}, "structure_from_the_learned_potential": {"cubic_cell_side_angstrom": 13.396, "positions_angstrom": {"As": [[9.503, 7.415, 5.315], [3.787, 0.864, 13.392], [3.803, 7.237, 7.882], [11.385, 9.084, 4.866], [8.705, 11.745, 10.702], [6.613, 7.189, 12.999]], "Ge": [[8.03, 10.408, 0.419], [5.285, 11.443, 10.937], [11.008, 11.775, 9.711], [8.329, 0.991, 13.379], [6.167, 13.055, 8.18], [2.003, 2.589, 3.354], [4.294, 4.761, 4.969], [6.042, 7.809, 5.696], [10.032, 3.024, 1.902], [12.83, 10.298, 7.7], [1.278, 11.979, 9.935], [3.367, 10.912, 7.302], [12.992, 0.991, 4.134], [7.685, 3.677, 11.774], [3.746, 10.519, 0.193], [6.871, 3.204, 6.979], [2.073, 12.436, 2.305], [0.083, 4.212, 10.597], [10.265, 5.831, 13.019], [10.491, 3.225, 5.913], [3.47, 7.418, 12.113], [11.38, 5.453, 7.806], [10.79, 8.257, 1.51], [12.534, 1.463, 8.166], [3.888, 4.339, 12.034]], "Se": [[12.143, 0.377, 10.401], [7.428, 3.146, 0.746], [5.472, 8.135, 11.089], [4.511, 5.975, 0.425], [1.374, 1.812, 5.495], [4.714, 12.59, 6.349], [13.362, 12.158, 3.395], [11.36, 3.791, 13.323], [2.757, 4.767, 3.135], [6.176, 6.743, 7.783], [7.929, 0.924, 7.31], [9.641, 7.097, 7.693], [8.812, 9.579, 11.725], [5.915, 6.223, 3.972], [10.46, 3.256, 8.385], [12.815, 10.067, 10.114], [1.943, 8.934, 12.953], [10.239, 0.628, 1.274], [3.33, 10.284, 9.621], [10.798, 11.46, 7.368], [6.832, 12.532, 0.316], [2.38, 2.742, 12.931], [6.298, 8.954, 1.241], [12.867, 6.281, 9.374], [8.791, 1.666, 11.14], [12.499, 7.913, 3.107], [12.178, 4.874, 5.638], [3.319, 10.503, 2.645], [7.147, 10.942, 8.94], [8.421, 3.91, 5.084], [5.122, 2.581, 5.301], [8.889, 5.643, 11.078], [1.13, 11.993, 7.261], [5.637, 3.755, 10.547], [10.835, 0.997, 5.119], [1.934, 12.63, 13.266], [9.944, 10.464, 1.855], [13.322, 2.369, 2.228], [13.095, 8.361, 6.424], [2.908, 5.258, 6.869], [3.73, 8.833, 5.908], [1.025, 2.898, 8.761], [3.676, 0.937, 2.598], [4.97, 0.358, 10.096], [9.163, 6.501, 1.665], [11.772, 7.667, 12.814], [7.881, 9.23, 5.325], [2.461, 5.743, 10.707]]}}, "structure_relaxed_by_dft": {"cubic_cell_side_angstrom": 13.396, "positions_angstrom": {"As": [[9.788, 7.477, 5.33], [3.176, 0.564, 13.238], [3.933, 6.953, 7.697], [11.445, 9.351, 4.703], [8.579, 11.688, 10.657], [6.133, 7.298, 0.125]], "Ge": [[8.106, 10.46, 0.42], [4.914, 11.412, 10.547], [10.894, 11.891, 9.562], [8.358, 0.968, 0.059], [6.179, 12.936, 7.906], [2.277, 2.27, 3.396], [4.617, 4.415, 4.846], [6.319, 7.595, 5.654], [9.805, 3.198, 2.01], [12.86, 10.818, 7.479], [1.524, 11.722, 10.0], [3.142, 10.83, 6.529], [13.108, 1.183, 4.348], [7.454, 3.59, 11.848], [3.22, 10.532, 0.173], [6.948, 3.055, 7.207], [1.86, 12.134, 2.657], [0.1, 4.615, 10.581], [10.2, 5.75, 13.12], [10.618, 3.539, 6.116], [3.145, 7.472, 12.194], [11.734, 5.848, 7.761], [10.879, 8.304, 1.365], [12.738, 1.482, 8.409], [3.878, 4.038, 12.577]], "Se": [[11.935, 0.392, 10.492], [7.173, 2.983, 0.792], [5.287, 8.091, 11.365], [3.892, 6.96, 1.001], [1.504, 2.059, 5.627], [5.195, 12.066, 5.979], [13.35, 12.216, 4.047], [11.136, 3.654, 13.388], [3.329, 4.254, 2.841], [6.356, 6.697, 7.829], [8.071, 0.767, 7.355], [10.025, 7.501, 7.732], [8.678, 9.535, 11.679], [6.18, 6.0, 3.915], [10.833, 3.712, 8.539], [12.691, 10.162, 9.804], [1.53, 9.123, 12.337], [10.076, 0.712, 1.591], [3.291, 10.117, 8.987], [10.718, 11.744, 7.163], [6.873, 12.496, 0.254], [1.993, 2.231, 12.246], [6.339, 9.302, 1.462], [0.21, 6.498, 8.944], [8.659, 1.658, 11.191], [12.648, 8.278, 2.91], [12.241, 5.175, 5.528], [2.767, 10.019, 2.642], [7.074, 10.865, 8.944], [8.494, 4.085, 5.455], [5.477, 2.308, 5.282], [8.556, 5.676, 11.406], [1.06, 12.588, 7.659], [5.459, 3.859, 10.677], [10.884, 1.417, 5.059], [1.351, 12.414, 0.25], [10.159, 10.576, 1.604], [0.208, 2.165, 2.242], [13.307, 8.902, 6.16], [3.173, 4.944, 6.675], [4.047, 8.385, 5.688], [1.251, 2.697, 9.388], [3.626, 0.336, 2.915], [4.721, 0.306, 9.567], [9.251, 6.603, 1.773], [11.74, 7.509, 12.687], [8.028, 9.166, 5.252], [2.568, 5.493, 10.95]]}}, "run_times": ["a learned potential's quench at 0.5 K/ps in LAMMPS, 4 melts to a run, 4 runs (400 atoms): 6,231 to 6,327 s each on 4 vCPUs (AMD EPYC).", "a learned potential's quench of 6 small cells in LAMMPS (82 atoms): 485 s on 4 vCPUs (AMD EPYC).", "r²SCAN-D3 relaxation, 6 runs (79 to 82 atoms): 172 to 414 s each on 16 vCPUs (AMD EPYC, Intel Xeon).", "r²SCAN-D3 single point, 6 runs (79 to 82 atoms): 9 to 22 s each on 16 vCPUs (AMD EPYC, Intel Xeon).", "HSE06 single point, 6 runs (79 to 82 atoms): 30 to 63 s each on 16 vCPUs (AMD EPYC)."]}